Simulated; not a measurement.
{"material": "Im-3m Mo(111) on P-3m1 MgAl₂C₂(0001)", "family": "metals on semiconductors and insulators", "design": {"substrate": "MgAl2C2", "film": "Mo", "fit": 1}, "method": "One abrupt interface between two stoichiometric slabs in vacuum, at 0 K, with the film strained to the substrate. Indices are on the axes of each space group's standard setting. Each crystal was relaxed beforehand in r²SCAN+rVV10 in VASP. The learned potential PET-MAD ranked its faces and endings, and with D3 chose the arrangement, and but for magnetic metals and some other magnets set the film's thinning and inner displacements and each slab's far face, which DFT holds as they are. r²SCAN+rVV10 in our DFT code (PAW, 480 eV, dipole correction) relaxed up to 6 Å on each side of the interface, and the same atoms of each slab alone, for up to three pairs of endings. The values are those of the pair with the highest work of separation less the cost of its two cuts, which is the potential's less what the bare slabs gain in DFT. Band edges are those of the unstrained bulk crystals in HSE06, plus any spin–orbit shift from r²SCAN in VASP, lined up by the atoms' potentials in each slab's middle, and followed to the interface along any field there.", "check_against_measurements": {"summary": "The barriers were compared with published measurements on 249 pairs, whatever face was measured and with a pair's two barriers related by its measured gap, and were 0.45 eV off for electrons and 0.53 for holes (root mean square), with the largest misses on wide gaps. Their differences between two substrates under one metal beat predicting none, though for electrons only narrowly without the gaps of over 5 eV, but those between two metals on one substrate didn't: they were 0.44 eV off against 0.38, though 70% of those measured at 0.2 eV or more had the right sign. The works were compared with those of 62 pairs, mostly from liquid drops on ceramics or glass and then raised by 28% (the median by which the solid metals' calculated surface energies exceed their liquids' measured surface tensions), and were 0.76 J/m² too high on average, most of all on nitrides, SiC and diamond, and their differences were worse than predicting none (1.04 against 0.54 J/m²). The dipole is unchecked. Where two metals' barriers were calculated to differ by 0.65 eV or more, the measured difference was typically a third of that, so a ranking of metals is the calculation's, and may not hold in real contacts. The 25 electron barriers that were calculated at 0.6 eV or less, with 1.5 eV or more for holes, were 0.5 eV too low on average. About a fifth of the library was added after this comparison: most of its magnets, ordered alloys and semimetals, every crystal of over 24 atoms, and those with Pr, Nd or a noble gas. Eleven electron barriers with those metals, seven of them Cr's, were then 0.77 eV off, or 0.43 without Cr on BN, which was 2.2 eV too low. Three more were stopped unfinished.", "properties": {"electron barrier": {"bar": "missed, with an error in a change of substrate of 0.63 eV, against a bar of 0.40 and 1.31 for predicting no change", "least_change_taken_as_resolved": "0.65 eV"}, "hole barrier": {"bar": "missed, with an error in a change of substrate of 0.80 eV, against a bar of 0.40 and 1.71 for predicting no change", "least_change_taken_as_resolved": "0.8 eV"}}, "failed": {"a barrier's change between two metals on one substrate": "an error of 0.44 eV, against a bar of 0.40 and 0.38 for predicting no change", "work of separation": "an error in a change of 1.04 J/m², against a bar of 0.45 and 0.54 for predicting no change"}}, "known_limit": "Against measurements of liquid metals on crystals with a gap, this method's works of separation did worse than predicting no change. They are those of ideal, clean faces, and can be many times the measured ones, above all on diamond, SiC and nitrides.", "warnings": ["Nothing tests how far the two crystals would react in time, or whether this interface could be grown. Other faces, endings or oxygen contents can give very different values."], "substrate": {"formula": "MgAl2C2", "space_group": "P-3m1", "lattice_lengths_A": [3.366, 3.366, 5.76], "face": "(0001)", "cells_in_the_ending": 1, "outer_planes_before_relaxing": "Al, C at 0.5 Å, Mg at 2.0 Å", "on_the_relaxed_bare_face": "each element's outermost atom lies at a depth of 0.0 Å for Al, 0.4 Å for C and 2.0 Å for Mg", "hse06_gap_eV": 2.53, "r2scan_rvv10_gap_without_spin_orbit_coupling_eV": 2.13, "spin_orbit_coupling_included": false, "bare_ionisation_energy_eV": 4.26, "bare_electron_affinity_eV": 1.74}, "film": {"formula": "Mo", "space_group": "Im-3m", "lattice_lengths_A": [3.149, 3.149, 3.149], "face": "(111)", "cells_in_the_ending": 1, "outer_planes_before_relaxing": "Mo, Mo at 0.9 Å, Mo at 1.8 Å, Mo at 2.7 Å", "note": "The lattice lengths are the unstrained crystal's, and the bare levels the strained film's.", "bare_work_function_eV": 3.99}, "fit": "4 cells of Mo(111) on 7 of MgAl₂C₂(0001), with [01-1] along [5-4-10], in 68.7 Å² and 192 atoms; the film is strained by +0.0% and +0.0% in the plane and +0.1% along its normal", "values": {"electron_barrier_eV": 1.29, "hole_barrier_eV": 1.23, "work_of_separation_J_per_m2": 2.48, "shortest_distance_across_A": 2.14, "interface_dipole_eV": 0.96}, "standard_errors": {}, "definitions": {"electron_barrier_eV": "The substrate's conduction edge less the Fermi level.", "hole_barrier_eV": "The Fermi level less the substrate's valence edge.", "work_of_separation_J_per_m2": "The energy to part the interface into two relaxed slabs, with the film still strained.", "shortest_distance_across_A": "The shortest distance between an atom of the substrate and one of the film.", "interface_dipole_eV": "How far joining raises the film's levels against the substrate's, from where a common vacuum level puts them."}, "search": ["the learned potential PET-MAD, with D3's dispersion, relaxed 32 placings, and has a work of separation of 2.66 J/m² for this one", "MgAl₂C₂ ends, before relaxing and in one cell of its face, in Al, C at 0.5 Å, Mg at 2.0 Å"], "other_endings": [], "bonding": "shortest distance across 2.14 Å (Mo–C, the film's atom first); contacts within 1.17 times their covalent radii and 0.7 Å of both atoms' shortest: Mo–C 7.3 per nm² at 2.14–2.47 Å, Mo–Al 26.2 per nm² at 2.49–2.97 Å", "structure": {"cell_A": [[-1.683, 8.746, 0.0], [-6.732, -5.83, 0.0], [0.0, 0.0, 48.0]], "symbols": "Al C Mg C Al Al C Mg C Al Al C Mg C Al Al C Mg C Al Al C Mg C Al Al C Mg C Al Al C Mg C Al Al C Mg C Al Al C Mg C Al Al C Mg C Al Al C Mg C Al Al C Mg C Al Al C Mg C Al Al C Mg C Al Al C Mg C Al Al C Mg C Al Al C Mg C Al Al C Mg C Al Al C Mg C Al Al C Mg C Al Al C Mg C Al Al C Mg C Al Al C Mg C Al Al C Mg C Al Al C Mg C Al Al C Mg C Al Al C Mg C Al Al C Mg C Al Mo Mo Mo Mo Mo Mo Mo Mo Mo Mo Mo Mo Mo Mo Mo Mo Mo Mo Mo Mo Mo Mo Mo Mo Mo Mo Mo Mo Mo Mo Mo Mo Mo Mo Mo Mo Mo Mo Mo Mo Mo Mo Mo Mo Mo Mo Mo Mo Mo Mo Mo Mo", "substrate_atoms": 140, "positions_from_the_learned_potential_A": [[-3.37, -1.94, 7.26], [-5.05, -0.97, 7.69], [-5.05, -2.91, 9.28], [-3.37, -1.94, 10.84], [-5.05, -0.97, 11.3], [-3.37, -1.94, 13.03], [-5.05, -0.97, 13.49], [-5.05, -2.92, 15.05], [-3.37, -1.94, 16.6], [-5.05, -0.97, 17.07], [-3.37, -1.94, 18.79], [-5.05, -0.97, 19.25], [-5.05, -2.92, 20.81], [-3.37, -1.94, 22.36], [-5.05, -0.97, 22.83], [-3.38, -1.94, 24.51], [-5.05, -0.97, 25.02], [-5.02, -2.87, 26.55], [-3.46, -2.13, 28.15], [-5.05, -0.97, 28.74], [-5.05, 0.98, 7.26], [-6.73, 1.95, 7.69], [-6.73, 0.0, 9.28], [-5.05, 0.97, 10.84], [-6.73, 1.94, 11.3], [-5.05, 0.97, 13.03], [-6.73, 1.94, 13.49], [-6.73, 0.0, 15.05], [-5.05, 0.97, 16.6], [-6.73, 1.94, 17.07], [-5.05, 0.97, 18.79], [-6.73, 1.94, 19.25], [-6.73, 0.0, 20.81], [-5.05, 0.97, 22.36], [-6.73, 1.94, 22.83], [-5.05, 0.96, 24.51], [-6.71, 1.93, 25.06], [-6.7, -0.05, 26.54], [-4.84, 0.98, 28.15], [-6.61, 1.71, 28.81], [-1.68, 0.98, 7.26], [-3.37, 1.95, 7.69], [-3.37, 0.0, 9.28], [-1.68, 0.97, 10.84], [-3.37, 1.94, 11.3], [-1.68, 0.97, 13.03], [-3.37, 1.94, 13.49], [-3.37, 0.0, 15.05], [-1.68, 0.97, 16.6], [-3.37, 1.94, 17.07], [-1.68, 0.97, 18.79], [-3.37, 1.94, 19.25], [-3.37, 0.0, 20.81], [-1.68, 0.97, 22.36], [-3.37, 1.94, 22.83], [-1.67, 0.96, 24.59], [-3.37, 1.91, 24.98], [-3.42, 0.0, 26.55], [-1.51, 1.01, 28.41], [-3.09, 2.21, 28.54], [-3.37, 3.89, 7.26], [-5.05, 4.86, 7.69], [-5.05, 2.92, 9.28], [-3.37, 3.89, 10.84], [-5.05, 4.86, 11.3], [-3.37, 3.89, 13.03], [-5.05, 4.86, 13.49], [-5.05, 2.92, 15.05], [-3.37, 3.89, 16.6], [-5.05, 4.86, 17.07], [-3.37, 3.89, 18.79], [-5.05, 4.86, 19.25], [-5.05, 2.92, 20.81], [-3.37, 3.89, 22.36], [-5.05, 4.86, 22.83], [-3.36, 3.89, 24.6], [-5.07, 4.88, 24.98], [-5.0, 2.74, 26.51], [-3.37, 3.89, 27.58], [-4.95, 4.49, 28.55], [-6.73, 3.89, 7.26], [-6.73, -3.88, 7.69], [-6.73, -5.83, 9.28], [-6.73, 3.89, 10.84], [-6.73, -3.89, 11.3], [-6.73, 3.89, 13.03], [-6.73, -3.89, 13.49], [0.0, 0.0, 15.05], [-6.73, 3.89, 16.6], [-6.73, -3.89, 17.07], [-6.73, 3.89, 18.79], [-6.73, -3.89, 19.25], [0.0, 0.0, 20.81], [-6.73, 3.89, 22.36], [-6.73, -3.89, 22.83], [-6.75, 3.88, 24.59], [-6.73, -3.87, 25.07], [-0.0, 0.0, 26.86], [-6.78, 3.72, 28.4], [-6.58, -3.66, 28.82], [-6.73, -1.94, 7.26], [-1.68, 4.86, 7.69], [-1.68, 2.92, 9.28], [-6.73, -1.94, 10.84], [-1.68, 4.86, 11.3], [-6.73, -1.94, 13.03], [-1.68, 4.86, 13.49], [-1.68, 2.92, 15.05], [-6.73, -1.94, 16.6], [-1.68, 4.86, 17.07], [-6.73, -1.94, 18.79], [-1.68, 4.86, 19.25], [-1.68, 2.92, 20.81], [-6.73, -1.94, 22.36], [-1.68, 4.86, 22.83], [-6.72, -1.93, 24.51], [-1.65, 4.87, 24.98], [-1.55, 3.05, 26.51], [-6.85, -1.77, 28.15], [-2.04, 4.96, 28.53], [-1.68, 6.81, 7.26], [-1.68, -0.97, 7.69], [-3.37, 5.83, 9.28], [-1.68, 6.8, 10.84], [-1.68, -0.97, 11.3], [-1.68, 6.8, 13.03], [-1.68, -0.97, 13.49], [-3.37, 5.83, 15.05], [-1.68, 6.8, 16.6], [-1.68, -0.97, 17.07], [-1.68, 6.8, 18.79], [-1.68, -0.97, 19.25], [-3.37, 5.83, 20.81], [-1.68, 6.8, 22.36], [-1.68, -0.97, 22.83], [-1.68, 6.82, 24.59], [-1.7, -0.98, 25.07], [-3.55, 5.88, 26.51], [-1.8, 6.93, 28.41], [-1.95, -0.96, 28.82], [-8.41, 2.92, 40.74], [-5.89, -3.4, 40.02], [-1.69, 1.94, 39.29], [-0.0, -0.0, 38.3], [-5.89, -3.4, 37.4], [-1.69, 1.94, 36.51], [-0.01, -0.0, 35.56], [-5.9, -3.43, 34.63], [-1.7, 1.94, 33.73], [-1.69, 8.74, 32.77], [-5.89, -3.45, 31.97], [-1.72, 1.87, 30.91], [-1.68, 8.74, 30.12], [-4.21, 1.46, 40.74], [-3.37, 3.89, 40.02], [-5.89, 3.4, 39.29], [-4.21, 1.46, 38.3], [-3.37, 3.89, 37.4], [-5.89, 3.4, 36.51], [-4.21, 1.46, 35.56], [-3.37, 3.88, 34.62], [-5.89, 3.41, 33.73], [-4.21, 1.52, 32.89], [-3.37, 3.88, 31.79], [-5.93, 3.47, 30.91], [-4.48, 1.26, 30.36], [-7.57, -1.46, 40.74], [-6.73, 0.97, 40.02], [-2.53, 6.31, 39.29], [-0.84, 4.37, 38.3], [-6.74, 0.97, 37.4], [-2.53, 6.31, 36.51], [-0.85, 4.37, 35.56], [-6.75, 0.99, 34.63], [-2.52, 6.31, 33.73], [-0.9, 4.34, 32.89], [-6.77, 0.99, 31.97], [-2.45, 6.31, 30.91], [-7.27, -1.6, 30.36], [-5.05, 5.83, 40.74], [-2.52, -0.49, 40.02], [-5.05, -0.97, 39.29], [-3.37, -2.92, 38.3], [-2.53, -0.49, 37.4], [-5.05, -0.97, 36.51], [-3.37, -2.92, 35.56], [-2.5, -0.48, 34.63], [-5.05, -0.97, 33.88], [-5.0, 5.8, 32.89], [-2.49, -0.47, 31.97], [-5.05, -0.98, 31.37], [-3.4, -2.58, 30.35]], "relaxed_positions_A": [[-3.37, -1.94, 7.26], [-5.05, -0.97, 7.69], [-5.05, -2.91, 9.28], [-3.37, -1.94, 10.84], [-5.05, -0.97, 11.3], [-3.37, -1.94, 13.03], [-5.05, -0.97, 13.49], [-5.05, -2.92, 15.05], [-3.37, -1.94, 16.6], [-5.05, -0.97, 17.07], [-3.37, -1.94, 18.79], [-5.05, -0.97, 19.25], [-5.05, -2.92, 20.81], [-3.37, -1.94, 22.36], [-5.05, -0.97, 22.83], [-3.39, -1.93, 24.54], [-5.05, -0.97, 25.05], [-5.0, -2.97, 26.64], [-3.43, -2.14, 28.34], [-5.05, -0.94, 28.83], [-5.05, 0.98, 7.26], [-6.73, 1.95, 7.69], [-6.73, 0.0, 9.28], [-5.05, 0.97, 10.84], [-6.73, 1.94, 11.3], [-5.05, 0.97, 13.03], [-6.73, 1.94, 13.49], [-6.73, 0.0, 15.05], [-5.05, 0.97, 16.6], [-6.73, 1.94, 17.07], [-5.05, 0.97, 18.79], [-6.73, 1.94, 19.25], [-6.73, 0.0, 20.81], [-5.05, 0.97, 22.36], [-6.73, 1.94, 22.83], [-5.05, 0.96, 24.53], [-6.72, 1.92, 25.05], [-6.66, -0.09, 26.58], [-4.84, 1.04, 28.3], [-6.6, 1.91, 28.81], [-1.68, 0.98, 7.26], [-3.37, 1.95, 7.69], [-3.37, 0.0, 9.28], [-1.68, 0.97, 10.84], [-3.37, 1.94, 11.3], [-1.68, 0.97, 13.03], [-3.37, 1.94, 13.49], [-3.37, 0.0, 15.05], [-1.68, 0.97, 16.6], [-3.37, 1.94, 17.07], [-1.68, 0.97, 18.79], [-3.37, 1.94, 19.25], [-3.37, 0.0, 20.81], [-1.68, 0.97, 22.36], [-3.37, 1.94, 22.83], [-1.67, 0.96, 24.58], [-3.37, 1.93, 24.98], [-3.34, 0.11, 26.62], [-1.6, 0.96, 28.06], [-3.03, 2.23, 28.65], [-3.37, 3.89, 7.26], [-5.05, 4.86, 7.69], [-5.05, 2.92, 9.28], [-3.37, 3.89, 10.84], [-5.05, 4.86, 11.3], [-3.37, 3.89, 13.03], [-5.05, 4.86, 13.49], [-5.05, 2.92, 15.05], [-3.37, 3.89, 16.6], [-5.05, 4.86, 17.07], [-3.37, 3.89, 18.79], [-5.05, 4.86, 19.25], [-5.05, 2.92, 20.81], [-3.37, 3.89, 22.36], [-5.05, 4.86, 22.83], [-3.37, 3.89, 24.57], [-5.07, 4.88, 24.98], [-5.0, 2.81, 26.52], [-3.37, 3.92, 27.68], [-5.01, 4.42, 28.66], [-6.73, 3.89, 7.26], [-6.73, -3.88, 7.69], [-6.73, -5.83, 9.28], [-6.73, 3.89, 10.84], [-6.73, -3.89, 11.3], [-6.73, 3.89, 13.03], [-6.73, -3.89, 13.49], [0.0, 0.0, 15.05], [-6.73, 3.89, 16.6], [-6.73, -3.89, 17.07], [-6.73, 3.89, 18.79], [-6.73, -3.89, 19.25], [0.0, 0.0, 20.81], [-6.73, 3.89, 22.36], [-6.73, -3.89, 22.83], [-6.75, 3.88, 24.58], [-6.73, -3.87, 25.01], [-0.02, 0.04, 26.74], [-6.85, 3.82, 28.11], [-6.75, -3.75, 28.71], [-6.73, -1.94, 7.26], [-1.68, 4.86, 7.69], [-1.68, 2.92, 9.28], [-6.73, -1.94, 10.84], [-1.68, 4.86, 11.3], [-6.73, -1.94, 13.03], [-1.68, 4.86, 13.49], [-1.68, 2.92, 15.05], [-6.73, -1.94, 16.6], [-1.68, 4.86, 17.07], [-6.73, -1.94, 18.79], [-1.68, 4.86, 19.25], [-1.68, 2.92, 20.81], [-6.73, -1.94, 22.36], [-1.68, 4.86, 22.83], [-6.71, -1.95, 24.53], [-1.66, 4.86, 24.98], [-1.65, 3.03, 26.5], [-6.88, -1.75, 28.28], [-2.07, 5.01, 28.65], [-1.68, 6.81, 7.26], [-1.68, -0.97, 7.69], [-3.37, 5.83, 9.28], [-1.68, 6.8, 10.84], [-1.68, -0.97, 11.3], [-1.68, 6.8, 13.03], [-1.68, -0.97, 13.49], [-3.37, 5.83, 15.05], [-1.68, 6.8, 16.6], [-1.68, -0.97, 17.07], [-1.68, 6.8, 18.79], [-1.68, -0.97, 19.25], [-3.37, 5.83, 20.81], [-1.68, 6.8, 22.36], [-1.68, -0.97, 22.83], [-1.68, 6.8, 24.6], [-1.7, -0.99, 25.05], [-3.59, 5.81, 26.53], [-1.76, 7.0, 28.79], [-1.89, -0.88, 28.86], [-8.37, 3.0, 40.91], [-5.84, -3.32, 40.19], [-1.64, 2.03, 39.47], [0.04, 0.08, 38.47], [-5.85, -3.32, 37.58], [-1.64, 2.02, 36.68], [0.04, 0.08, 35.73], [-5.86, -3.35, 34.83], [-1.65, 2.01, 33.9], [-1.65, 8.79, 32.98], [-5.82, -3.38, 32.17], [-1.67, 1.99, 31.18], [-1.63, 8.81, 30.32], [-4.16, 1.54, 40.91], [-3.32, 3.97, 40.19], [-5.85, 3.48, 39.47], [-4.16, 1.54, 38.47], [-3.32, 3.97, 37.58], [-5.85, 3.48, 36.68], [-4.17, 1.54, 35.73], [-3.33, 3.95, 34.82], [-5.85, 3.47, 33.92], [-4.18, 1.55, 33.07], [-3.34, 3.93, 32.05], [-5.86, 3.49, 31.19], [-4.49, 1.34, 30.46], [-7.53, -1.37, 40.91], [-6.69, 1.05, 40.19], [-2.48, 6.4, 39.47], [-0.8, 4.45, 38.47], [-6.69, 1.05, 37.58], [-2.48, 6.4, 36.68], [-0.8, 4.45, 35.73], [-6.71, 1.05, 34.84], [-2.5, 6.38, 33.94], [-0.84, 4.43, 33.06], [-6.75, 1.01, 32.18], [-2.43, 6.36, 31.08], [-7.26, -1.62, 30.43], [-5.0, 5.91, 40.91], [-2.48, -0.4, 40.19], [-5.01, -0.89, 39.47], [-3.32, -2.83, 38.47], [-2.48, -0.4, 37.58], [-5.01, -0.89, 36.68], [-3.33, -2.83, 35.73], [-2.47, -0.41, 34.83], [-5.0, -0.9, 34.04], [-4.96, 5.9, 33.07], [-2.46, -0.42, 32.13], [-5.02, -0.92, 31.48], [-3.37, -2.57, 30.43]], "largest_force_eV_per_A": 0.058}, "run_times": ["structure search with the learned potential PET-MAD and D3 (192 atoms): 355 s on 16 vCPUs (AMD EPYC).", "r²SCAN+rVV10 potentials and edges of a bulk crystal in our DFT code (5 atoms): 4 s on 16 vCPUs (AMD EPYC).", "HSE06 band edges of a bulk crystal in our DFT code (5 atoms): 6 s on 16 vCPUs (AMD EPYC).", "r²SCAN+rVV10 relaxation of a slab in our DFT code, 3 runs (52 to 192 atoms): 44 to 1,171 s each on 16 vCPUs (AMD EPYC).", "r²SCAN+rVV10 single point of a slab in our DFT code, 3 runs (52 to 192 atoms): 37 to 496 s each on 16 vCPUs (AMD EPYC, Intel Xeon)."]}